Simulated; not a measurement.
{"material": "Pm-3m Ti₃AlC(110) on Pnma CaSnO₃(010)", "family": "metals on semiconductors and insulators", "design": {"substrate": "CaSnO3", "film": "Ti3AlC", "fit": 1}, "method": "One abrupt interface between two stoichiometric slabs in vacuum, at 0 K, with the film strained to the substrate. Indices are on the axes of each space group's standard setting. Each crystal was relaxed beforehand in r²SCAN+rVV10 in VASP. The learned potential PET-MAD ranked its faces and endings, and with D3 chose the arrangement, and but for magnetic metals and some other magnets set the film's thinning and inner displacements and each slab's far face, which DFT holds as they are. r²SCAN+rVV10 in our DFT code (PAW, 480 eV, dipole correction) relaxed up to 6 Å on each side of the interface, and the same atoms of each slab alone, for up to three pairs of endings. The values are those of the pair with the highest work of separation less the cost of its two cuts, which is the potential's less what the bare slabs gain in DFT. Band edges are those of the unstrained bulk crystals in HSE06, plus any spin–orbit shift from r²SCAN in VASP, lined up by the atoms' potentials in each slab's middle, and followed to the interface along any field there.", "check_against_measurements": {"summary": "The barriers were compared with published measurements on 249 pairs, whatever face was measured and with a pair's two barriers related by its measured gap, and were 0.45 eV off for electrons and 0.53 for holes (root mean square), with the largest misses on wide gaps. Their differences between two substrates under one metal beat predicting none, though for electrons only narrowly without the gaps of over 5 eV, but those between two metals on one substrate didn't: they were 0.44 eV off against 0.38, though 70% of those measured at 0.2 eV or more had the right sign. The works were compared with those of 62 pairs, mostly from liquid drops on ceramics or glass and then raised by 28% (the median by which the solid metals' calculated surface energies exceed their liquids' measured surface tensions), and were 0.76 J/m² too high on average, most of all on nitrides, SiC and diamond, and their differences were worse than predicting none (1.04 against 0.54 J/m²). The dipole is unchecked. Where two metals' barriers were calculated to differ by 0.65 eV or more, the measured difference was typically a third of that, so a ranking of metals is the calculation's, and may not hold in real contacts. The 25 electron barriers that were calculated at 0.6 eV or less, with 1.5 eV or more for holes, were 0.5 eV too low on average. About a fifth of the library was added after this comparison: most of its magnets, ordered alloys and semimetals, every crystal of over 24 atoms, and those with Pr, Nd or a noble gas. Eleven electron barriers with those metals, seven of them Cr's, were then 0.77 eV off, or 0.43 without Cr on BN, which was 2.2 eV too low. Three more were stopped unfinished.", "properties": {"electron barrier": {"bar": "missed, with an error in a change of substrate of 0.63 eV, against a bar of 0.40 and 1.31 for predicting no change", "least_change_taken_as_resolved": "0.65 eV"}, "hole barrier": {"bar": "missed, with an error in a change of substrate of 0.80 eV, against a bar of 0.40 and 1.71 for predicting no change", "least_change_taken_as_resolved": "0.8 eV"}}, "failed": {"a barrier's change between two metals on one substrate": "an error of 0.44 eV, against a bar of 0.40 and 0.38 for predicting no change", "work of separation": "an error in a change of 1.04 J/m², against a bar of 0.45 and 0.54 for predicting no change"}}, "known_limit": "Against measurements of liquid metals on crystals with a gap, this method's works of separation did worse than predicting no change. They are those of ideal, clean faces, and can be many times the measured ones, above all on diamond, SiC and nitrides.", "warnings": ["Nothing tests how far the two crystals would react in time, or whether this interface could be grown. Other faces, endings or oxygen contents can give very different values."], "caution": "Some of these results are doubtful; see the notes after them.", "substrate": {"formula": "CaSnO3", "space_group": "Pnma", "lattice_lengths_A": [5.683, 7.885, 5.51], "face": "(010)", "cells_in_the_ending": 1, "outer_planes_before_relaxing": "O₂, Sn₂ at 0.4 Å, O₂ at 0.9 Å, Ca₂O₂ at 2.4 Å", "on_the_relaxed_bare_face": "each element's outermost atom lies at a depth of 0.0 Å for O, 0.4 Å for Sn and 2.3 Å for Ca", "hse06_gap_eV": 4.21, "r2scan_rvv10_gap_without_spin_orbit_coupling_eV": 3.25, "spin_orbit_coupling_included": true, "bare_ionisation_energy_eV": 7.57, "bare_electron_affinity_eV": 3.36}, "film": {"formula": "Ti3AlC", "space_group": "Pm-3m", "lattice_lengths_A": [4.163, 4.163, 4.163], "face": "(110)", "cells_in_the_ending": 1, "outer_planes_before_relaxing": "Ti₂, TiAlC at 1.5 Å, Ti₂ at 2.9 Å", "on_the_relaxed_bare_face": "each element's outermost atom lies at a depth of 0.0 Å for Ti, 1.1 Å for Al and 1.4 Å for C", "note": "The lattice lengths are the unstrained crystal's, and the bare levels the strained film's.", "bare_work_function_eV": 3.92}, "fit": "4 cells of Ti₃AlC(110) on 3 of CaSnO₃(010), with [1-10] along [100], in 93.9 Å² and 230 atoms; the film is strained by −0.7% and −3.5% in the plane and +2.0% along its normal", "values": {"electron_barrier_eV": 0.44, "hole_barrier_eV": 3.76, "work_of_separation_J_per_m2": 4.55, "shortest_distance_across_A": 1.8, "interface_dipole_eV": 0.12}, "standard_errors": {}, "definitions": {"electron_barrier_eV": "The substrate's conduction edge less the Fermi level.", "hole_barrier_eV": "The Fermi level less the substrate's valence edge.", "work_of_separation_J_per_m2": "The energy to part the interface into two relaxed slabs, with the film still strained.", "shortest_distance_across_A": "The shortest distance between an atom of the substrate and one of the film.", "interface_dipole_eV": "How far joining raises the film's levels against the substrate's, from where a common vacuum level puts them."}, "search": ["the learned potential PET-MAD, with D3's dispersion, relaxed 64 placings of 6 pairs of endings, and has a work of separation of 4.60 J/m² for this one", "CaSnO₃ ends, before relaxing and in one cell of its face, in O₂, Sn₂ at 0.4 Å, O₂ at 0.9 Å, Ca₂O₂ at 2.4 Å", "Ti₃AlC ends, before relaxing and in one cell of its face, in Ti₂, TiAlC at 1.5 Å, Ti₂ at 2.9 Å"], "other_endings": ["in the same DFT with Ti₃AlC ending in Ti, TiAlC at 1.5 Å, Ti₂ at 2.9 Å (the cut goes through a plane of Ti₂, and leaves it partly filled, with Ti), which ranks 1.17 J/m² behind: electron barrier 0.27 eV, hole barrier 3.93 eV, dipole −0.88 eV and work of separation 3.29 J/m², with a bare work function of 2.75 eV for Ti₃AlC and Al–O nearest across (its joined cell's furthest atom, of O, moved 2.17 Å; less sure, for a rearranged joined cell and the start of a reaction or of mixing)"], "bonding": "shortest distance across 1.80 Å (Ti–O, the film's atom first); contacts within 1.17 times their covalent radii and 0.7 Å of both atoms' shortest: Ti–O 17.0 per nm² at 1.80–2.03 Å, Al–O 1.1 per nm² at 1.89 Å, Ti–Sn 1.1 per nm² at 3.43 Å", "structure": {"cell_A": [[0.0, 5.683, 0.0], [-16.53, 0.0, 0.0], [0.0, 0.0, 44.8]], "symbols": "Ca Ca O O O O Sn Sn O O Ca Ca O O O O Sn Sn O O Ca Ca O O O O Sn Sn O O Ca Ca O O O O Sn Sn O O Ca Ca O O O O Sn Sn O O Ca Ca O O O O Sn Sn O O Ca Ca O O O O Sn Sn O O Ca Ca O O O O Sn Sn O O Ca Ca O O O O Sn Sn O O Ca Ca O O O O Sn Sn O O Ca Ca O O O O Sn Sn O O Ca Ca O O O O Sn Sn O O Ca Ca O O O O Sn Sn O O Ca Ca O O O O Sn Sn O O Ca Ca O O O O Sn Sn O O Ti Al C Ti Ti Ti Al C Ti Ti Ti Al C Ti Ti Ti Al C Ti Ti Ti Al C Ti Ti Ti Al C Ti Ti Ti Al C Ti Ti Ti Al C Ti Ti Ti Al C Ti Ti Ti Al C Ti Ti Ti Al C Ti Ti Ti Al C Ti Ti Ti Al C Ti Ti Ti Al C Ti Ti Ti Al C Ti Ti Ti Al C Ti Ti", "substrate_atoms": 150, "positions_from_the_learned_potential_A": [[-8.14, 0.35, 7.27], [-11.15, 3.2, 7.27], [-7.79, 2.62, 7.08], [-5.98, 5.46, 7.08], [-9.98, 1.75, 8.65], [-9.3, 4.59, 8.65], [-11.0, 0.01, 9.04], [-8.28, 2.85, 9.04], [-6.56, 3.94, 9.46], [-7.22, 1.1, 9.46], [-8.19, 5.37, 11.03], [-5.58, 2.53, 11.03], [-8.84, 3.06, 11.01], [-10.45, 0.22, 11.01], [-7.18, 1.14, 12.55], [-6.6, 3.98, 12.55], [-8.27, 2.84, 12.98], [-11.02, 0.0, 12.98], [-9.35, 4.54, 13.41], [-9.93, 1.7, 13.41], [-8.34, 0.31, 14.95], [-10.94, 3.15, 14.95], [-7.7, 2.62, 14.95], [-6.08, 5.47, 14.95], [-9.93, 1.7, 16.5], [-9.35, 4.54, 16.5], [-11.02, 0.0, 16.92], [-8.27, 2.84, 16.92], [-6.6, 3.98, 17.35], [-7.18, 1.14, 17.35], [-8.19, 5.38, 18.89], [-5.59, 2.54, 18.89], [-8.83, 3.06, 18.89], [-10.45, 0.22, 18.89], [-7.18, 1.13, 20.48], [-6.54, 3.94, 20.52], [-8.29, 2.85, 20.84], [-11.03, 5.66, 20.85], [-9.32, 4.57, 21.17], [-9.92, 1.68, 21.35], [-8.4, 0.34, 22.62], [-10.98, 3.05, 22.92], [-7.68, 2.62, 22.83], [-5.93, 5.51, 22.87], [-9.83, 1.69, 24.68], [-9.44, 4.49, 24.04], [-11.01, 5.56, 24.84], [-7.98, 3.27, 24.79], [-6.6, 4.15, 27.42], [-8.36, 0.17, 26.54], [-2.63, 0.35, 7.27], [-5.64, 3.2, 7.27], [-2.28, 2.62, 7.08], [-0.47, 5.46, 7.08], [-4.47, 1.75, 8.65], [-3.79, 4.59, 8.65], [-5.49, 0.01, 9.04], [-2.77, 2.85, 9.04], [-1.05, 3.94, 9.46], [-1.71, 1.1, 9.46], [-2.68, 5.37, 11.03], [-0.07, 2.53, 11.03], [-3.33, 3.06, 11.01], [-4.94, 0.22, 11.01], [-1.67, 1.14, 12.55], [-1.09, 3.98, 12.55], [-2.76, 2.84, 12.98], [-5.51, 0.0, 12.98], [-3.84, 4.54, 13.41], [-4.42, 1.7, 13.41], [-2.83, 0.31, 14.95], [-5.43, 3.15, 14.95], [-2.19, 2.62, 14.95], [-0.57, 5.47, 14.95], [-4.42, 1.7, 16.5], [-3.84, 4.54, 16.5], [-5.51, 0.0, 16.92], [-2.76, 2.84, 16.92], [-1.09, 3.98, 17.35], [-1.67, 1.14, 17.35], [-2.68, 5.38, 18.89], [-0.08, 2.54, 18.89], [-3.32, 3.06, 18.89], [-4.94, 0.22, 18.89], [-1.71, 1.09, 20.51], [-1.07, 3.96, 20.46], [-2.74, 2.84, 20.85], [-5.48, 0.01, 20.86], [-3.83, 4.52, 21.37], [-4.39, 1.7, 21.36], [-2.84, 0.39, 22.82], [-5.5, 3.21, 22.67], [-2.19, 2.58, 22.87], [-0.68, 5.39, 22.9], [-4.62, 2.9, 25.76], [-4.77, 5.59, 26.01], [-6.52, 0.24, 24.96], [-2.58, 3.46, 24.73], [-0.63, 3.1, 25.67], [-2.52, 1.43, 25.44], [-13.65, 0.35, 7.27], [-0.13, 3.2, 7.27], [-13.3, 2.62, 7.08], [-11.49, 5.46, 7.08], [-15.49, 1.75, 8.65], [-14.81, 4.59, 8.65], [-16.51, 0.01, 9.04], [-13.79, 2.85, 9.04], [-12.07, 3.94, 9.46], [-12.73, 1.1, 9.46], [-13.7, 5.37, 11.03], [-11.09, 2.53, 11.03], [-14.35, 3.06, 11.01], [-15.96, 0.22, 11.01], [-12.69, 1.14, 12.55], [-12.11, 3.98, 12.55], [-13.78, 2.84, 12.98], [0.0, 0.0, 12.98], [-14.86, 4.54, 13.41], [-15.44, 1.7, 13.41], [-13.85, 0.31, 14.95], [-16.45, 3.15, 14.95], [-13.21, 2.62, 14.95], [-11.59, 5.47, 14.95], [-15.44, 1.7, 16.5], [-14.86, 4.54, 16.5], [0.0, 0.0, 16.92], [-13.78, 2.84, 16.92], [-12.11, 3.98, 17.35], [-12.69, 1.14, 17.35], [-13.7, 5.38, 18.89], [-11.1, 2.54, 18.89], [-14.34, 3.06, 18.89], [-15.96, 0.22, 18.89], [-12.69, 1.11, 20.48], [-12.09, 3.95, 20.49], [-13.77, 2.83, 20.87], [-0.0, 5.67, 20.85], [-14.88, 4.53, 21.26], [-15.46, 1.69, 21.19], [-13.8, 0.28, 22.76], [-16.42, 3.11, 22.67], [-13.22, 2.61, 22.89], [-11.57, 5.5, 22.87], [-15.4, 1.56, 24.02], [-14.94, 4.4, 24.11], [-16.33, 5.66, 24.78], [-14.01, 2.77, 24.9], [-12.05, 3.7, 25.19], [-12.93, 0.86, 25.19], [-2.45, 5.35, 37.72], [-2.45, 2.51, 37.29], [-4.52, 5.34, 37.54], [-4.52, 3.91, 36.12], [-4.52, 1.1, 36.12], [-2.45, 2.5, 34.49], [-2.45, 5.35, 34.6], [-4.52, 2.51, 34.58], [-4.52, 1.08, 33.09], [-4.51, 3.93, 33.08], [-2.44, 5.31, 31.56], [-2.42, 2.48, 31.61], [-4.51, 5.34, 31.6], [-4.52, 3.82, 30.21], [-4.55, 0.99, 30.01], [-2.45, 2.58, 28.85], [-2.45, 5.38, 28.68], [-4.51, 2.48, 28.55], [-3.94, 1.43, 26.75], [-4.65, 4.08, 27.29], [-6.58, 5.35, 37.72], [-6.58, 2.51, 37.29], [-8.65, 5.34, 37.54], [-8.65, 3.91, 36.12], [-8.65, 1.1, 36.12], [-6.58, 2.5, 34.49], [-6.59, 5.35, 34.6], [-8.65, 2.51, 34.58], [-8.65, 1.08, 33.09], [-8.65, 3.93, 33.08], [-6.58, 5.28, 31.68], [-6.59, 2.44, 31.57], [-8.66, 5.34, 31.61], [-8.67, 3.83, 30.21], [-8.64, 0.99, 30.02], [-6.62, 2.53, 28.63], [-6.57, 5.32, 28.92], [-8.71, 2.45, 28.53], [-9.47, 1.58, 26.57], [-8.61, 4.21, 27.47], [-10.72, 5.35, 37.72], [-10.72, 2.51, 37.29], [-12.78, 5.34, 37.54], [-12.78, 3.91, 36.12], [-12.78, 1.1, 36.12], [-10.72, 2.5, 34.49], [-10.72, 5.35, 34.6], [-12.78, 2.51, 34.58], [-12.78, 1.08, 33.09], [-12.78, 3.93, 33.08], [-10.73, 5.32, 31.61], [-10.75, 2.48, 31.63], [-12.8, 5.34, 31.59], [-12.87, 3.91, 30.11], [-12.91, 1.07, 30.06], [-10.74, 2.52, 28.86], [-10.8, 5.36, 28.81], [-12.78, 2.51, 28.56], [-12.63, 1.05, 27.04], [-12.36, 3.88, 27.04], [-14.85, 5.35, 37.72], [-14.85, 2.51, 37.29], [-0.38, 5.34, 37.54], [-0.38, 3.91, 36.12], [-0.38, 1.1, 36.12], [-14.85, 2.5, 34.49], [-14.85, 5.35, 34.6], [-0.39, 2.51, 34.58], [-0.38, 1.08, 33.09], [-0.38, 3.93, 33.08], [-14.85, 5.33, 31.64], [-14.86, 2.48, 31.57], [-0.37, 5.36, 31.55], [-0.24, 3.88, 30.1], [-0.28, 1.02, 29.94], [-14.82, 2.54, 28.33], [-14.77, 5.35, 28.44], [-0.38, 2.53, 28.47], [-1.07, 1.48, 26.81], [-0.51, 4.16, 27.23]], "relaxed_positions_A": [[-8.14, 0.35, 7.27], [-11.15, 3.2, 7.27], [-7.79, 2.62, 7.08], [-5.98, 5.46, 7.08], [-9.98, 1.75, 8.65], [-9.3, 4.59, 8.65], [-11.0, 0.01, 9.04], [-8.28, 2.85, 9.04], [-6.56, 3.94, 9.46], [-7.22, 1.1, 9.46], [-8.19, 5.37, 11.03], [-5.58, 2.53, 11.03], [-8.84, 3.06, 11.01], [-10.45, 0.22, 11.01], [-7.18, 1.14, 12.55], [-6.6, 3.98, 12.55], [-8.27, 2.84, 12.98], [-11.02, 0.0, 12.98], [-9.35, 4.54, 13.41], [-9.93, 1.7, 13.41], [-8.34, 0.31, 14.95], [-10.94, 3.15, 14.95], [-7.7, 2.62, 14.95], [-6.08, 5.47, 14.95], [-9.93, 1.7, 16.5], [-9.35, 4.54, 16.5], [-11.02, 0.0, 16.92], [-8.27, 2.84, 16.92], [-6.6, 3.98, 17.35], [-7.18, 1.14, 17.35], [-8.19, 5.38, 18.89], [-5.59, 2.54, 18.89], [-8.83, 3.06, 18.89], [-10.45, 0.22, 18.89], [-7.17, 1.16, 20.43], [-6.54, 3.96, 20.48], [-8.28, 2.87, 20.85], [-11.03, 5.66, 20.86], [-9.28, 4.63, 21.12], [-9.94, 1.72, 21.31], [-8.48, 0.39, 22.67], [-11.03, 2.99, 23.0], [-7.67, 2.63, 22.8], [-5.9, 5.5, 22.84], [-9.8, 1.63, 24.57], [-9.47, 4.46, 24.01], [-10.99, 5.54, 24.87], [-7.97, 3.31, 24.8], [-6.61, 4.16, 27.47], [-8.35, 0.18, 26.54], [-2.63, 0.35, 7.27], [-5.64, 3.2, 7.27], [-2.28, 2.62, 7.08], [-0.47, 5.46, 7.08], [-4.47, 1.75, 8.65], [-3.79, 4.59, 8.65], [-5.49, 0.01, 9.04], [-2.77, 2.85, 9.04], [-1.05, 3.94, 9.46], [-1.71, 1.1, 9.46], [-2.68, 5.37, 11.03], [-0.07, 2.53, 11.03], [-3.33, 3.06, 11.01], [-4.94, 0.22, 11.01], [-1.67, 1.14, 12.55], [-1.09, 3.98, 12.55], [-2.76, 2.84, 12.98], [-5.51, 0.0, 12.98], [-3.84, 4.54, 13.41], [-4.42, 1.7, 13.41], [-2.83, 0.31, 14.95], [-5.43, 3.15, 14.95], [-2.19, 2.62, 14.95], [-0.57, 5.47, 14.95], [-4.42, 1.7, 16.5], [-3.84, 4.54, 16.5], [-5.51, 0.0, 16.92], [-2.76, 2.84, 16.92], [-1.09, 3.98, 17.35], [-1.67, 1.14, 17.35], [-2.68, 5.38, 18.89], [-0.08, 2.54, 18.89], [-3.32, 3.06, 18.89], [-4.94, 0.22, 18.89], [-1.7, 1.12, 20.46], [-1.08, 3.98, 20.43], [-2.73, 2.85, 20.87], [-5.49, 0.03, 20.86], [-3.82, 4.54, 21.34], [-4.4, 1.72, 21.34], [-2.86, 0.39, 22.86], [-5.5, 3.22, 22.69], [-2.17, 2.56, 22.84], [-0.68, 5.39, 22.88], [-4.59, 2.9, 25.73], [-4.79, 5.59, 25.98], [-6.52, 0.25, 24.91], [-2.57, 3.47, 24.74], [-0.63, 3.08, 25.64], [-2.52, 1.39, 25.39], [-13.65, 0.35, 7.27], [-0.13, 3.2, 7.27], [-13.3, 2.62, 7.08], [-11.49, 5.46, 7.08], [-15.49, 1.75, 8.65], [-14.81, 4.59, 8.65], [-16.51, 0.01, 9.04], [-13.79, 2.85, 9.04], [-12.07, 3.94, 9.46], [-12.73, 1.1, 9.46], [-13.7, 5.37, 11.03], [-11.09, 2.53, 11.03], [-14.35, 3.06, 11.01], [-15.96, 0.22, 11.01], [-12.69, 1.14, 12.55], [-12.11, 3.98, 12.55], [-13.78, 2.84, 12.98], [0.0, 0.0, 12.98], [-14.86, 4.54, 13.41], [-15.44, 1.7, 13.41], [-13.85, 0.31, 14.95], [-16.45, 3.15, 14.95], [-13.21, 2.62, 14.95], [-11.59, 5.47, 14.95], [-15.44, 1.7, 16.5], [-14.86, 4.54, 16.5], [0.0, 0.0, 16.92], [-13.78, 2.84, 16.92], [-12.11, 3.98, 17.35], [-12.69, 1.14, 17.35], [-13.7, 5.38, 18.89], [-11.1, 2.54, 18.89], [-14.34, 3.06, 18.89], [-15.96, 0.22, 18.89], [-12.68, 1.13, 20.43], [-12.11, 3.98, 20.43], [-13.76, 2.83, 20.88], [-0.01, 5.68, 20.87], [-14.88, 4.55, 21.25], [-15.49, 1.72, 21.15], [-13.77, 0.27, 22.81], [-16.4, 3.11, 22.69], [-13.26, 2.6, 22.85], [-11.54, 5.51, 22.85], [-15.39, 1.54, 24.01], [-14.95, 4.38, 24.12], [-16.34, 5.66, 24.77], [-14.06, 2.75, 24.98], [-12.09, 3.69, 25.11], [-12.89, 0.89, 25.12], [-2.46, 5.35, 37.73], [-2.46, 2.51, 37.31], [-4.53, 5.35, 37.55], [-4.53, 3.92, 36.13], [-4.53, 1.1, 36.13], [-2.46, 2.51, 34.51], [-2.46, 5.35, 34.61], [-4.53, 2.51, 34.6], [-4.53, 1.09, 33.1], [-4.52, 3.93, 33.1], [-2.44, 5.31, 31.55], [-2.42, 2.48, 31.62], [-4.51, 5.36, 31.6], [-4.52, 3.8, 30.22], [-4.56, 1.0, 30.01], [-2.46, 2.55, 28.84], [-2.46, 5.38, 28.67], [-4.51, 2.48, 28.5], [-3.94, 1.42, 26.69], [-4.68, 4.08, 27.26], [-6.59, 5.35, 37.73], [-6.59, 2.51, 37.31], [-8.66, 5.35, 37.55], [-8.66, 3.92, 36.13], [-8.66, 1.1, 36.13], [-6.59, 2.51, 34.51], [-6.6, 5.35, 34.61], [-8.66, 2.51, 34.6], [-8.66, 1.09, 33.1], [-8.66, 3.93, 33.1], [-6.59, 5.28, 31.72], [-6.59, 2.44, 31.6], [-8.67, 5.36, 31.61], [-8.69, 3.82, 30.23], [-8.67, 1.0, 30.03], [-6.63, 2.55, 28.69], [-6.6, 5.34, 28.94], [-8.69, 2.45, 28.5], [-9.5, 1.57, 26.51], [-8.63, 4.22, 27.48], [-10.73, 5.35, 37.73], [-10.73, 2.51, 37.31], [-12.79, 5.35, 37.55], [-12.79, 3.92, 36.13], [-12.79, 1.1, 36.13], [-10.73, 2.51, 34.51], [-10.73, 5.35, 34.61], [-12.79, 2.51, 34.6], [-12.79, 1.09, 33.1], [-12.79, 3.93, 33.1], [-10.74, 5.32, 31.64], [-10.75, 2.48, 31.63], [-12.8, 5.34, 31.59], [-12.87, 3.9, 30.09], [-12.9, 1.08, 30.08], [-10.74, 2.53, 28.81], [-10.8, 5.35, 28.81], [-12.78, 2.5, 28.53], [-12.53, 1.04, 26.99], [-12.33, 3.86, 26.99], [-14.86, 5.35, 37.73], [-14.86, 2.51, 37.31], [-0.39, 5.35, 37.55], [-0.39, 3.92, 36.13], [-0.39, 1.1, 36.13], [-14.86, 2.51, 34.51], [-14.86, 5.35, 34.61], [-0.4, 2.51, 34.6], [-0.39, 1.09, 33.1], [-0.39, 3.93, 33.1], [-14.86, 5.34, 31.68], [-14.87, 2.49, 31.58], [-0.39, 5.37, 31.55], [-0.26, 3.87, 30.1], [-0.28, 1.03, 29.93], [-14.81, 2.51, 28.32], [-14.76, 5.34, 28.49], [-0.37, 2.54, 28.45], [-1.08, 1.48, 26.78], [-0.49, 4.15, 27.22]], "largest_force_eV_per_A": 0.079}, "notes_on_the_results": {"warnings": ["The joined cell has rearranged, moving an atom of O in CaSnO₃ by 2.2 Å, and another search could end elsewhere.", "The crystals have begun to react or mix, and the values include that. These atoms have lost at least half of their shortest bonds to their own crystal, and are bonded to the other: 1 O of CaSnO₃ (from Sn to Al), 3 O of CaSnO₃ (from Sn to Ti) and 2 O of CaSnO₃ (from Ca to Ti)."]}, "run_times": ["structure search with the learned potential PET-MAD and D3 (230 atoms): 1,187 s on 16 vCPUs (AMD EPYC).", "r²SCAN+rVV10 potentials and edges of a bulk crystal in our DFT code (20 atoms): 6 s on 16 vCPUs (AMD EPYC).", "HSE06 band edges of a bulk crystal in our DFT code (20 atoms): 8 s on 60 vCPUs (AMD EPYC).", "r²SCAN+rVV10 relaxation of a slab in our DFT code, 6 runs (80 to 230 atoms): 192 to 4,039 s each on 16 vCPUs (Intel Xeon).", "r²SCAN+rVV10 single point of a slab in our DFT code, 2 runs (230 atoms): 285 to 327 s each on 60 vCPUs (AMD EPYC, Intel Xeon).", "r²SCAN+rVV10 single point of a slab in our DFT code, 3 runs (80 to 150 atoms): 89 to 336 s each on 16 vCPUs (Intel Xeon)."]}